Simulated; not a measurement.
{"material": "P4/nmm Bi₂OS₂(001) on C2/m Y₂Si₂O₇(110)", "family": "junctions of semiconductors and insulators", "design": {"substrate": "Y2Si2O7", "film": "Bi2OS2", "fit": 1}, "method": "One abrupt interface between two stoichiometric slabs in vacuum, at 0 K, with the film strained to the substrate. Indices are on the axes of each space group's standard setting. Each crystal was relaxed beforehand in r²SCAN+rVV10 in VASP. The learned potential PET-MAD ranked its faces and endings, and with D3 chose the arrangement, and but for magnetic metals and some other magnets set the film's thinning and inner displacements and each slab's far face, which DFT holds as they are. r²SCAN+rVV10 in our DFT code (PAW, 480 eV, dipole correction) relaxed up to 6 Å on each side of the interface, and the same atoms of each slab alone, for up to three pairs of endings. The values are those of the pair with the highest work of separation less the cost of its two cuts, which is the potential's less what the bare slabs gain in DFT. Band edges are those of the unstrained bulk crystals in HSE06, plus any spin–orbit shift, lined up by the atoms' potentials in each slab's middle, and followed to the interface along any field there. The spin–orbit shifts of Bi₂OS₂ are HSE06's own, on that build. They're how far the whole zone's edges move, against the mean potential, when the coupling is turned on. The spin–orbit shifts of Y₂Si₂O₇ are from r²SCAN in VASP.", "check_against_measurements": {"summary": "The valence offsets were compared with published measurements on 103 pairs, whatever face was measured, and the conduction offsets on 40, many of them derived from measured gaps. They were 0.91 and 0.93 eV off (root mean square). Half of the valence offsets were within 0.38 eV, but 19 missed by over 1 eV, and the worst by 3.9 eV. Sorted afterwards, those with a face that is said to be made neutral by a partly filled plane, or with a warning of a field, did no better than predicting no change, and those with a gap of over 6 eV were about 1.2 eV off. The work and the dipole are unchecked. About a fifth of the library was added after this comparison: most of its magnets, ordered alloys and semimetals, every crystal of over 24 atoms, and those with Pr, Nd or a noble gas.", "properties": {"valence offset": {"bar": "missed, with a mean error in a change of 0.92 eV, against a bar of 0.35 and 1.76 for predicting no change", "least_change_taken_as_resolved": "0.95 eV"}, "conduction offset": {"bar": "missed, with a mean error in a change of 0.70 eV, against a bar of 0.35 and 1.42 for predicting no change", "least_change_taken_as_resolved": "0.95 eV"}}}, "warnings": ["Nothing tests how far the two crystals would react in time, or whether this interface could be grown. Other faces, endings or oxygen contents can give very different values."], "caution": "Some of these results are doubtful; see the notes after them.", "substrate": {"formula": "Y2Si2O7", "space_group": "C2/m", "lattice_lengths_A": [6.876, 8.965, 4.718], "face": "(110)", "cells_in_the_ending": 1, "outer_planes_before_relaxing": "O₂, Y at 0.4 Å, Si at 0.9 Å, O at 1.6 Å", "on_the_relaxed_bare_face": "each element's outermost atom lies at a depth of 0.0 Å for O, 0.6 Å for Y and 0.9 Å for Si", "hse06_gap_eV": 6.62, "r2scan_rvv10_gap_without_spin_orbit_coupling_eV": 5.37, "spin_orbit_coupling_included": true, "bare_ionisation_energy_eV": 7.84, "bare_electron_affinity_eV": 1.22}, "film": {"formula": "Bi2OS2", "space_group": "P4/nmm", "lattice_lengths_A": [3.951, 3.951, 13.92], "face": "(001)", "cells_in_the_ending": 1, "outer_planes_before_relaxing": "S, Bi at 0.4 Å, S at 2.9 Å", "on_the_relaxed_bare_face": "each element's outermost atom lies at a depth of 0.0 Å for S, 0.3 Å for Bi and 5.4 Å for O", "note": "The lattice lengths are the unstrained crystal's, and the bare levels the strained film's.", "hse06_gap_eV": 0.66, "r2scan_rvv10_gap_without_spin_orbit_coupling_eV": 1.16, "spin_orbit_coupling_included": true, "bare_ionisation_energy_eV": 5.4, "bare_electron_affinity_eV": 4.74}, "fit": "5 cells of Bi₂OS₂(001) on 3 of Y₂Si₂O₇(110), with [110] along [1-10], in 79.3 Å² and 232 atoms; the film is strained by +4.8% and −2.9% in the plane and −0.7% along its normal", "values": {"valence_offset_eV": 2.47, "conduction_offset_eV": -3.48, "work_of_separation_J_per_m2": 0.56, "shortest_distance_across_A": 2.71, "interface_dipole_eV": 0.03, "alignment": "straddling (type I), with the lower conduction edge in Bi₂OS₂ and the higher valence edge in Bi₂OS₂"}, "standard_errors": {}, "definitions": {"valence_offset_eV": "The film's valence edge less the substrate's.", "conduction_offset_eV": "The film's conduction edge less the substrate's.", "work_of_separation_J_per_m2": "The energy to part the interface into two relaxed slabs, with the film still strained.", "shortest_distance_across_A": "The shortest distance between an atom of the substrate and one of the film.", "interface_dipole_eV": "How far joining raises the film's levels against the substrate's, from where a common vacuum level puts them."}, "search": ["the learned potential PET-MAD, with D3's dispersion, relaxed 32 placings, and has a work of separation of 0.62 J/m² for this one", "Y₂Si₂O₇ ends, before relaxing and in one cell of its face, in O₂, Y at 0.4 Å, Si at 0.9 Å, O at 1.6 Å", "Bi₂OS₂ ends, before relaxing and in one cell of its face, in S, Bi at 0.4 Å, S at 2.9 Å"], "other_endings": [], "bonding": "shortest distance across 2.71 Å (Bi–O, the film's atom first); contacts within 1.17 times their covalent radii and 0.7 Å of both atoms' shortest: S–Y 5.0 per nm² at 2.91–3.17 Å, Bi–Y 1.3 per nm² at 3.68 Å", "structure": {"cell_A": [[-0.699, 5.606, 0.0], [-14.153, 0.0, 0.0], [0.0, 0.0, 61.44]], "symbols": "O O Y Si O O O Si Y O O O O Y Si O O O Si Y O O O O Y Si O O O Si Y O O O O Y Si O O O Si Y O O O O Y Si O O O Si Y O O O O Y Si O O O Si Y O O O O Y Si O O O Si Y O O O O Y Si O O O Si Y O O O O Y Si O O O Si Y O O O O Y Si O O O Si Y O O O O Y Si O O O Si Y O O O O Y Si O O O Si Y O O S Bi S Bi O O Bi S Bi S S Bi S Bi O O Bi S Bi S S Bi S Bi O O Bi S Bi S S Bi S Bi O O Bi S Bi S S Bi S Bi O O Bi S Bi S S Bi S Bi O O Bi S Bi S S Bi S Bi O O Bi S Bi S S Bi S Bi O O Bi S Bi S S Bi S Bi O O Bi S Bi S S Bi S Bi O O Bi S Bi S", "substrate_atoms": 132, "positions_from_the_learned_potential_A": [[-6.6, 0.4, 7.23], [-9.83, 2.73, 6.97], [-8.3, 4.12, 7.58], [-5.94, 1.7, 7.91], [-7.07, 2.68, 8.64], [-4.98, 1.18, 9.17], [-8.99, 4.53, 9.58], [-9.17, 0.11, 10.29], [-7.54, 3.09, 10.78], [-6.39, 5.03, 11.08], [-8.26, 1.02, 11.29], [-6.1, 2.36, 12.43], [-8.69, 4.02, 12.46], [-6.82, 0.29, 12.86], [-5.17, 3.36, 13.33], [-6.1, 4.51, 14.04], [-9.17, 2.48, 14.51], [-7.54, 0.45, 14.97], [-8.46, 1.6, 15.68], [-6.82, 4.67, 16.16], [-4.94, 0.94, 16.55], [-7.54, 2.6, 16.58], [-5.4, 3.93, 17.82], [-7.99, 5.58, 17.84], [-6.12, 1.85, 18.24], [-9.19, 4.93, 18.72], [-9.41, 0.46, 19.42], [-8.48, 4.04, 19.89], [-6.84, 2.02, 20.36], [-7.76, 3.16, 21.07], [-5.42, 0.63, 21.54], [-8.96, 2.51, 21.94], [-6.84, 4.16, 21.97], [-9.4, 5.51, 23.14], [-6.55, 1.5, 23.31], [-5.4, 3.42, 23.64], [-7.78, 0.83, 24.12], [-8.64, 2.01, 24.84], [-7.91, 5.38, 25.24], [-5.92, 3.76, 25.8], [-7.03, 4.78, 26.49], [-9.37, 2.32, 26.92], [-7.93, 3.88, 27.47], [-5.58, 0.43, 27.22], [-1.88, 0.4, 7.23], [-5.11, 2.73, 6.97], [-3.58, 4.12, 7.58], [-1.22, 1.7, 7.91], [-2.35, 2.68, 8.64], [-0.27, 1.18, 9.17], [-4.28, 4.53, 9.58], [-4.45, 0.11, 10.29], [-2.83, 3.09, 10.78], [-1.68, 5.03, 11.08], [-3.54, 1.02, 11.29], [-1.38, 2.36, 12.43], [-3.97, 4.02, 12.46], [-2.1, 0.29, 12.86], [-0.45, 3.36, 13.33], [-1.38, 4.51, 14.04], [-4.46, 2.48, 14.51], [-2.82, 0.45, 14.97], [-3.74, 1.6, 15.68], [-2.1, 4.67, 16.16], [-0.22, 0.94, 16.55], [-2.82, 2.6, 16.58], [-0.68, 3.93, 17.82], [-3.27, 5.58, 17.84], [-1.4, 1.85, 18.24], [-4.47, 4.93, 18.72], [-4.7, 0.46, 19.42], [-3.76, 4.04, 19.89], [-2.12, 2.02, 20.36], [-3.04, 3.16, 21.07], [-0.7, 0.63, 21.54], [-4.24, 2.51, 21.94], [-2.12, 4.16, 21.97], [-4.67, 5.51, 23.18], [-1.82, 1.51, 23.34], [-0.62, 3.44, 23.61], [-3.06, 0.85, 24.14], [-3.95, 2.04, 24.83], [-3.22, 5.47, 25.34], [-1.19, 3.82, 25.72], [-2.24, 4.84, 26.5], [-4.63, 2.38, 26.89], [-3.09, 3.82, 27.46], [-0.76, 0.43, 27.25], [-11.32, 0.4, 7.23], [-0.39, 2.73, 6.97], [-13.02, 4.12, 7.58], [-10.65, 1.7, 7.91], [-11.79, 2.68, 8.64], [-9.7, 1.18, 9.17], [-13.71, 4.53, 9.58], [-13.89, 0.11, 10.29], [-12.26, 3.09, 10.78], [-11.11, 5.03, 11.08], [-12.97, 1.02, 11.29], [-10.81, 2.36, 12.43], [-13.41, 4.02, 12.46], [-11.53, 0.29, 12.86], [-9.89, 3.36, 13.33], [-10.81, 4.51, 14.04], [-13.89, 2.48, 14.51], [-12.25, 0.45, 14.97], [-13.18, 1.6, 15.68], [-11.53, 4.67, 16.16], [-9.66, 0.94, 16.55], [-12.25, 2.6, 16.58], [-10.11, 3.93, 17.82], [-12.71, 5.58, 17.84], [-10.83, 1.85, 18.24], [-13.91, 4.93, 18.72], [-14.13, 0.46, 19.42], [-13.19, 4.04, 19.89], [-11.55, 2.02, 20.36], [-12.48, 3.16, 21.07], [-10.13, 0.63, 21.54], [-13.68, 2.51, 21.94], [-11.55, 4.16, 21.97], [-14.13, 5.52, 23.03], [-11.27, 1.51, 23.3], [-10.09, 3.42, 23.63], [-12.5, 0.78, 24.05], [-13.37, 1.91, 24.85], [-12.65, 5.14, 24.97], [-10.57, 3.78, 25.77], [-11.75, 4.78, 26.3], [-14.12, 2.42, 26.86], [-12.64, 3.91, 27.32], [-10.53, 0.53, 26.96], [-0.46, 1.16, 54.47], [-11.72, 1.9, 54.14], [-11.76, 1.85, 51.66], [-0.38, 1.27, 50.33], [-13.32, 2.97, 49.12], [-12.97, 0.16, 49.05], [-11.77, 1.84, 47.84], [-0.38, 1.28, 46.5], [-0.38, 1.28, 44.0], [-11.76, 1.85, 43.67], [-0.37, 1.29, 40.67], [-11.77, 1.85, 40.34], [-11.77, 1.85, 37.84], [-0.38, 1.27, 36.5], [-13.32, 2.97, 35.29], [-12.97, 0.16, 35.22], [-11.77, 1.84, 34.01], [-0.39, 1.28, 32.76], [-0.26, 0.96, 30.32], [-10.92, 2.57, 29.47], [-12.2, 4.53, 54.47], [-9.31, 5.26, 54.14], [-9.35, 5.22, 51.66], [-12.13, 4.63, 50.33], [-10.21, 0.73, 49.12], [-10.56, 3.52, 49.05], [-9.36, 5.21, 47.84], [-12.12, 4.65, 46.5], [-12.12, 4.64, 44.0], [-9.35, 5.21, 43.67], [-12.11, 4.65, 40.67], [-9.36, 5.21, 40.34], [-9.36, 5.21, 37.84], [-12.13, 4.63, 36.5], [-10.21, 0.73, 35.29], [-10.56, 3.52, 35.22], [-9.36, 5.21, 34.01], [-12.07, 4.72, 32.39], [-12.08, 4.8, 29.81], [-8.37, 0.68, 29.41], [-5.98, 0.04, 54.47], [-3.09, 0.78, 54.14], [-3.13, 0.73, 51.66], [-5.91, 0.15, 50.33], [-4.69, 1.85, 49.12], [-5.04, 4.65, 49.05], [-3.14, 0.72, 47.84], [-5.9, 0.16, 46.5], [-5.9, 0.16, 44.0], [-3.13, 0.73, 43.67], [-5.89, 0.17, 40.67], [-3.14, 0.73, 40.34], [-3.14, 0.73, 37.84], [-5.91, 0.15, 36.5], [-4.69, 1.85, 35.29], [-5.04, 4.65, 35.22], [-3.14, 0.72, 34.01], [-5.97, 0.15, 32.49], [-5.8, 0.29, 29.92], [-2.8, 0.88, 29.85], [-9.09, 2.28, 54.47], [-6.2, 3.02, 54.14], [-6.24, 2.97, 51.66], [-9.02, 2.39, 50.33], [-7.8, 4.09, 49.12], [-7.45, 1.28, 49.05], [-6.25, 2.96, 47.84], [-9.01, 2.4, 46.5], [-9.01, 2.4, 44.0], [-6.24, 2.97, 43.67], [-9.0, 2.41, 40.67], [-6.25, 2.97, 40.34], [-6.25, 2.97, 37.84], [-9.02, 2.39, 36.5], [-7.8, 4.09, 35.29], [-7.45, 1.28, 35.22], [-6.25, 2.96, 34.01], [-9.01, 2.39, 32.8], [-8.58, 3.03, 30.45], [-5.62, 2.92, 29.56], [-3.57, 3.4, 54.47], [-0.68, 4.14, 54.14], [-0.72, 4.09, 51.66], [-3.49, 3.51, 50.33], [-2.28, 5.21, 49.12], [-1.93, 2.4, 49.05], [-0.72, 4.08, 47.84], [-3.49, 3.52, 46.5], [-3.49, 3.52, 44.0], [-0.72, 4.09, 43.67], [-3.48, 3.53, 40.67], [-0.72, 4.09, 40.34], [-0.72, 4.09, 37.84], [-3.49, 3.51, 36.5], [-2.28, 5.21, 35.29], [-1.93, 2.4, 35.22], [-0.72, 4.08, 34.01], [-3.45, 3.54, 32.72], [-3.17, 3.55, 30.21], [-14.44, 3.44, 29.63]], "relaxed_positions_A": [[-6.6, 0.4, 7.23], [-9.83, 2.73, 6.97], [-8.3, 4.12, 7.58], [-5.94, 1.7, 7.91], [-7.07, 2.68, 8.64], [-4.98, 1.18, 9.17], [-8.99, 4.53, 9.58], [-9.17, 0.11, 10.29], [-7.54, 3.09, 10.78], [-6.39, 5.03, 11.08], [-8.26, 1.02, 11.29], [-6.1, 2.36, 12.43], [-8.69, 4.02, 12.46], [-6.82, 0.29, 12.86], [-5.17, 3.36, 13.33], [-6.1, 4.51, 14.04], [-9.17, 2.48, 14.51], [-7.54, 0.45, 14.97], [-8.46, 1.6, 15.68], [-6.82, 4.67, 16.16], [-4.94, 0.94, 16.55], [-7.54, 2.6, 16.58], [-5.4, 3.93, 17.82], [-7.99, 5.58, 17.84], [-6.12, 1.85, 18.24], [-9.19, 4.93, 18.72], [-9.41, 0.46, 19.42], [-8.48, 4.04, 19.89], [-6.84, 2.02, 20.36], [-7.76, 3.16, 21.07], [-5.42, 0.63, 21.54], [-8.96, 2.51, 21.94], [-6.84, 4.16, 21.97], [-9.41, 5.51, 23.14], [-6.54, 1.5, 23.31], [-5.4, 3.43, 23.63], [-7.78, 0.82, 24.12], [-8.64, 2.0, 24.84], [-7.91, 5.37, 25.23], [-5.91, 3.76, 25.8], [-7.03, 4.78, 26.49], [-9.38, 2.32, 26.91], [-7.94, 3.87, 27.46], [-5.59, 0.42, 27.23], [-1.88, 0.4, 7.23], [-5.11, 2.73, 6.97], [-3.58, 4.12, 7.58], [-1.22, 1.7, 7.91], [-2.35, 2.68, 8.64], [-0.27, 1.18, 9.17], [-4.28, 4.53, 9.58], [-4.45, 0.11, 10.29], [-2.83, 3.09, 10.78], [-1.68, 5.03, 11.08], [-3.54, 1.02, 11.29], [-1.38, 2.36, 12.43], [-3.97, 4.02, 12.46], [-2.1, 0.29, 12.86], [-0.45, 3.36, 13.33], [-1.38, 4.51, 14.04], [-4.46, 2.48, 14.51], [-2.82, 0.45, 14.97], [-3.74, 1.6, 15.68], [-2.1, 4.67, 16.16], [-0.22, 0.94, 16.55], [-2.82, 2.6, 16.58], [-0.68, 3.93, 17.82], [-3.27, 5.58, 17.84], [-1.4, 1.85, 18.24], [-4.47, 4.93, 18.72], [-4.7, 0.46, 19.42], [-3.76, 4.04, 19.89], [-2.12, 2.02, 20.36], [-3.04, 3.16, 21.07], [-0.7, 0.63, 21.54], [-4.24, 2.51, 21.94], [-2.12, 4.16, 21.97], [-4.68, 5.51, 23.17], [-1.82, 1.51, 23.34], [-0.63, 3.44, 23.6], [-3.06, 0.85, 24.14], [-3.95, 2.04, 24.82], [-3.23, 5.47, 25.34], [-1.19, 3.83, 25.72], [-2.25, 4.84, 26.5], [-4.63, 2.37, 26.88], [-3.09, 3.82, 27.45], [-0.77, 0.44, 27.25], [-11.32, 0.4, 7.23], [-0.39, 2.73, 6.97], [-13.02, 4.12, 7.58], [-10.65, 1.7, 7.91], [-11.79, 2.68, 8.64], [-9.7, 1.18, 9.17], [-13.71, 4.53, 9.58], [-13.89, 0.11, 10.29], [-12.26, 3.09, 10.78], [-11.11, 5.03, 11.08], [-12.97, 1.02, 11.29], [-10.81, 2.36, 12.43], [-13.41, 4.02, 12.46], [-11.53, 0.29, 12.86], [-9.89, 3.36, 13.33], [-10.81, 4.51, 14.04], [-13.89, 2.48, 14.51], [-12.25, 0.45, 14.97], [-13.18, 1.6, 15.68], [-11.53, 4.67, 16.16], [-9.66, 0.94, 16.55], [-12.25, 2.6, 16.58], [-10.11, 3.93, 17.82], [-12.71, 5.58, 17.84], [-10.83, 1.85, 18.24], [-13.91, 4.93, 18.72], [-14.13, 0.46, 19.42], [-13.19, 4.04, 19.89], [-11.55, 2.02, 20.36], [-12.48, 3.16, 21.07], [-10.13, 0.63, 21.54], [-13.68, 2.51, 21.94], [-11.55, 4.16, 21.97], [-14.13, 5.52, 23.03], [-11.27, 1.51, 23.3], [-10.1, 3.42, 23.63], [-12.51, 0.78, 24.05], [-13.37, 1.91, 24.86], [-12.65, 5.14, 24.97], [-10.57, 3.77, 25.77], [-11.76, 4.78, 26.3], [-14.13, 2.43, 26.85], [-12.65, 3.91, 27.33], [-10.54, 0.52, 26.97], [-0.43, 1.16, 54.48], [-11.69, 1.9, 54.15], [-11.73, 1.85, 51.66], [-0.35, 1.27, 50.34], [-13.29, 2.97, 49.12], [-12.94, 0.16, 49.06], [-11.74, 1.84, 47.84], [-0.34, 1.28, 46.51], [-0.35, 1.28, 44.01], [-11.73, 1.85, 43.68], [-0.34, 1.29, 40.67], [-11.74, 1.85, 40.35], [-11.74, 1.85, 37.84], [-0.35, 1.27, 36.51], [-13.29, 2.97, 35.29], [-12.94, 0.16, 35.23], [-11.74, 1.84, 34.01], [-0.36, 1.26, 32.75], [-0.22, 1.01, 30.3], [-10.96, 2.53, 29.47], [-12.17, 4.53, 54.48], [-9.28, 5.27, 54.15], [-9.32, 5.22, 51.66], [-12.1, 4.64, 50.34], [-10.18, 0.73, 49.12], [-10.53, 3.53, 49.06], [-9.32, 5.21, 47.84], [-12.09, 4.65, 46.51], [-12.09, 4.64, 44.01], [-9.32, 5.21, 43.68], [-12.08, 4.65, 40.67], [-9.32, 5.21, 40.35], [-9.33, 5.21, 37.84], [-12.1, 4.64, 36.51], [-10.18, 0.73, 35.29], [-10.53, 3.53, 35.23], [-9.32, 5.21, 34.01], [-12.05, 4.72, 32.4], [-12.06, 4.8, 29.82], [-8.37, 0.64, 29.4], [-5.95, 0.04, 54.48], [-3.06, 0.78, 54.15], [-3.1, 0.73, 51.66], [-5.87, 0.15, 50.34], [-4.66, 1.85, 49.12], [-5.01, 4.65, 49.06], [-3.1, 0.72, 47.84], [-5.87, 0.16, 46.51], [-5.87, 0.16, 44.01], [-3.1, 0.73, 43.68], [-5.86, 0.17, 40.67], [-3.1, 0.73, 40.35], [-3.1, 0.73, 37.84], [-5.87, 0.15, 36.51], [-4.66, 1.85, 35.29], [-5.01, 4.65, 35.23], [-3.1, 0.72, 34.01], [-5.94, 0.16, 32.5], [-5.8, 0.29, 29.92], [-2.77, 0.85, 29.87], [-9.06, 2.28, 54.48], [-6.17, 3.02, 54.15], [-6.21, 2.97, 51.66], [-8.98, 2.39, 50.34], [-7.77, 4.09, 49.12], [-7.42, 1.28, 49.06], [-6.21, 2.96, 47.84], [-8.98, 2.4, 46.51], [-8.98, 2.4, 44.01], [-6.21, 2.97, 43.68], [-8.97, 2.41, 40.67], [-6.21, 2.97, 40.35], [-6.21, 2.97, 37.84], [-8.98, 2.39, 36.51], [-7.77, 4.09, 35.29], [-7.42, 1.28, 35.23], [-6.21, 2.96, 34.01], [-8.97, 2.4, 32.82], [-8.61, 2.99, 30.45], [-5.64, 2.91, 29.55], [-3.54, 3.4, 54.48], [-0.65, 4.14, 54.15], [-0.69, 4.09, 51.66], [-3.46, 3.51, 50.34], [-2.25, 5.21, 49.12], [-1.9, 2.4, 49.06], [-0.69, 4.08, 47.84], [-3.46, 3.53, 46.51], [-3.46, 3.52, 44.01], [-0.69, 4.09, 43.68], [-3.45, 3.53, 40.67], [-0.69, 4.09, 40.35], [-0.69, 4.09, 37.84], [-3.46, 3.51, 36.51], [-2.25, 5.21, 35.29], [-1.9, 2.4, 35.23], [-0.69, 4.08, 34.01], [-3.41, 3.55, 32.73], [-3.18, 3.57, 30.21], [-14.46, 3.51, 29.64]], "largest_force_eV_per_A": 0.049}, "notes_on_the_results": {"warnings": ["The comparison with measurements had no search of the whole zone, and took every spin–orbit shift from r²SCAN, so it doesn't test how the edges of Bi₂OS₂ are found here."]}, "run_times": ["structure search with the learned potential PET-MAD and D3 (232 atoms): 797 s on 16 vCPUs (AMD EPYC).", "r²SCAN+rVV10 potentials and edges of a bulk crystal in our DFT code, 2 runs (10 to 11 atoms): 5 to 6 s each on 16 vCPUs (AMD EPYC).", "HSE06 band edges of a bulk crystal in our DFT code, 2 runs (10 to 11 atoms): 8 to 9 s each on 16 vCPUs (AMD EPYC).", "r²SCAN+rVV10 relaxation of a slab in our DFT code, 3 runs (100 to 232 atoms): 168 to 1,260 s each on 16 vCPUs (Intel Xeon).", "r²SCAN+rVV10 single point of a slab in our DFT code, 3 runs (100 to 232 atoms): 67 to 337 s each on 16 vCPUs (Intel Xeon).", "HSE06 band edges of Y₂Si₂O₇, at listed points and over the zone, in our DFT code (11 atoms): 20 s on 16 vCPUs (Intel Xeon).", "HSE06 band edges of Bi₂OS₂, at listed points and over the zone, in our DFT code (10 atoms): 23 s on 16 vCPUs (Intel Xeon).", "HSE06 band edges of Bi₂OS₂ over the zone, without and with spin–orbit coupling, each started from r²SCAN, in our DFT code (10 atoms): 63 s on 16 vCPUs (Intel Xeon)."]}